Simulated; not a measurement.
{"title": "Diffusion of Ga through TiN, as an interstitial", "series": ["Ga in conducting nitrides, between the sites", "Guests in TiN, between the sites"], "method": "Plane-wave PAW DFT in our DFT code, in a neutral periodic cell of the ideal crystal, of fixed size, at 0 K, with no zero-point energy or spin–orbit coupling. The learned potential PET-OMat-S 1.0 proposed starting structures, and gives none of the values. r²SCAN relaxed them with quicker settings: a 2×2×2 k-mesh, a smearing of 0.2 eV, coarser grids, larger cores for a host's late metals, and plane waves that fade out around 390 eV. r²SCAN's energies are single points at those structures, on a 6×6×6 mesh (interpolated from a coarser one) with that cutoff at 510 eV and a search for lower electronic and magnetic states, and are extrapolated from a smearing of 0.1 eV to none. PBEsol, RPBE and optB86b-vdW gave single points on the coarse mesh, with spin only where r²SCAN has moments and with those structures stretched to each one's own lattice, and take r²SCAN's correction for the mesh.", "search": "The potential found 8 forms and tried 44 paths between them. r²SCAN then made 13 relaxations, screened the saddles that could matter by single points, and made 1 climbing-image elastic band, from bent starts. No saddle's vibrations were calculated. The search lets the guest push out a host atom that stays near, but adds no other defect to the ideal crystal. This is diffusion through the perfect lattice, while in a real film grain boundaries are often much faster.", "definitions": "The migration barrier is the highest saddle of the lowest path found on which the guest can travel without end, over the defect's lowest form. The highest saddle over the guest's own element is the solution energy plus the barrier. The guest comes from orthorhombic (α) Ga. A relaxation volume is by how much the defect would swell a free crystal, and directions are on the conventional cell's three axes.", "known_errors": "Interstitials' barriers in compounds haven't been checked against measurements. In tests, a final mesh 1.6 times as dense moved 9 barriers by 0.01 eV on average (0.4% of their size, and 0.03 eV at most), and 21 vacancies' formation energies by 0.03 eV on average (1.4% of their size, and 0.13 eV at most). Cells of twice the size moved 14 barriers by 0.09 eV on average (3.0% of their size, and 0.39 eV at most), and 12 vacancies' formation energies by 0.07 eV on average (2.3% of their size, and 0.29 eV at most). VASP in our DFT code's place moved 7 barriers by 0.01 eV on average (0.3% of their size, and 0.02 eV at most), and 4 vacancies' formation energies by 0.01 eV on average (0.3% of their size, and 0.02 eV at most). The search can miss a lower path or form. Of 53 routes that a test searched again, twice as hard and with other potentials, 4 ended with a saddle or a resting form over 0.1 eV lower, and 2 with one that much higher, by up to 23% of the barrier. ", "host": {"name": "TiN", "structure": "rock salt", "space_group": "Fm-3m (225)", "r²SCAN lattice constants, Å": [4.232, 4.232, 4.232], "r²SCAN bulk modulus, GPa": 296, "supercell": "128 sites, at least 11.97 Å from their images", "formation energy, eV per atom": {"r²SCAN": -1.95, "PBEsol": -1.93, "RPBE": -1.52, "optB86b-vdW": -1.94}, "r²SCAN mean Bader charges, e": {"Ti": 1.83, "N": -1.83}, "r²SCAN chemical potentials, in eV from the pure elements'": {"Ti-rich (where N vacancies cost nothing)": {"Ti": -0.89, "N": -3.01}, "N-rich (where Ti vacancies cost nothing)": {"Ti": -3.11, "N": -0.8}}}, "values": {"migration barrier, eV": {"r²SCAN": 1.4, "PBEsol": 1.43, "RPBE": 1.26, "optB86b-vdW": 1.33}, "solution energy, eV": {"r²SCAN": 10.55, "PBEsol": 10.36, "RPBE": 10.04, "optB86b-vdW": 10.32}, "highest saddle over the guest's own element, eV": {"r²SCAN": 11.95, "PBEsol": 11.79, "RPBE": 11.3, "optB86b-vdW": 11.65}, "directions": "That barrier is for travel in all three dimensions.", "agreement": "r²SCAN, PBEsol, RPBE and optB86b-vdW put the migration barrier from 1.26 to 1.43 eV, a spread of 12% of r²SCAN's value."}, "rates": {"about": "Each is log₁₀ of a rate in s⁻¹, as ν exp(−E/kT) with that functional's energy. ν is 4.6 THz, the frequency in a sine-shaped well of the limiting hop's r²SCAN height, length and mass. That leaves out the entropy and the number of equivalent hops, which can add two or more decades, and an error of 0.1 eV is 0.75 decades at 400 °C.", "one interstitial's passages over the highest saddle": {"100 °C": {"r²SCAN": -6.3, "PBEsol": -6.6, "RPBE": -4.3, "optB86b-vdW": -5.3}, "400 °C": {"r²SCAN": 2.2, "PBEsol": 2.0, "RPBE": 3.2, "optB86b-vdW": 2.7}, "800 °C": {"r²SCAN": 6.1, "PBEsol": 6.0, "RPBE": 6.8, "optB86b-vdW": 6.4}}}, "the lowest form, in r²SCAN": {"form": "The guest lies off the sites, 1.83 Å from the nearest.", "guest's nearest atoms' distances, Å": {"N": [1.87, 1.87, 1.87, 1.87], "Ti": [2.28, 2.28, 2.28, 2.28]}, "guest's Bader charge, e": 1.32, "guest's Bader volume, Å³": 7.0, "guest's moment, μB": 0.0, "relaxation volume, Å³": 20.9, "atoms around the guest (x y z from it, Å)": "N -1.08 1.08 1.08; N 1.08 1.08 -1.08; N 1.08 -1.08 1.07; N -1.08 -1.08 -1.08; Ti -1.32 1.31 -1.32; Ti 1.32 1.32 1.32; Ti -1.32 -1.32 1.31; Ti 1.31 -1.32 -1.32"}, "the highest saddle, in r²SCAN": {"on a hop in which": "the guest moves 2.11 Å", "guest's nearest atoms' distances, Å": {"N": [1.79, 1.79, 2.31, 2.31], "Ti": [2.13, 2.28]}, "guest's Bader charge, e": 1.11, "guest's Bader volume, Å³": 8.4, "guest's moment, μB": 0.0, "relaxation volume, Å³": 22.4, "atoms around the guest (x y z from it, Å)": "N -1.54 -0.01 0.90; N 0.90 -0.01 -1.54; Ti 1.50 0.00 1.50; Ti -1.61 0.00 -1.61; N 0.86 1.96 0.86; N 0.86 -1.97 0.86; Ti -1.36 2.18 0.86; Ti 0.86 2.18 -1.36; Ti 0.86 -2.19 -1.36; Ti -1.36 -2.19 0.86; N -1.31 -2.07 -1.31; N -1.31 2.07 -1.31; N 0.77 0.00 3.22; N 3.22 0.00 0.77; Ti -1.36 0.00 3.02; Ti 3.02 0.00 -1.36"}, "path": {"about": "Energies here are r²SCAN's with the quicker settings, over form A, which is the lowest with the final ones. These hops can be repeated without end, and each round advances the guest by 1.5 Å along [0 1 1] on average.", "forms": {"A": {"energy, eV": 0.0, "form": "The guest lies off the sites, 1.83 Å from the nearest."}}, "hops": [{"from": "A", "to": "A", "in which": "the guest moves 2.11 Å", "top, eV": 1.38}]}, "run_times": ["r²SCAN relaxation of the perfect supercell, in our DFT code (128 atoms): 56 s on 16 vCPUs (AMD EPYC).", "r²SCAN single points at the full cutoff, on the fine mesh with a search for lower electronic states, and on the coarse mesh, in our DFT code (128 atoms): 344 s on 32 vCPUs (AMD EPYC).", "single points in PBEsol, RPBE, optB86b-vdW, in our DFT code (128 atoms): 128 s on 8 vCPUs (AMD EPYC).", "relaxations of a reference crystal or molecule in each functional, in our DFT code, 8 runs (2 to 8 atoms): 6 to 79 s each on 8 vCPUs (AMD EPYC).", "a search for forms and paths with the learned potential PET-OMat-S 1.0, which only proposes structures (129 atoms): 519 s on 8 vCPUs (Intel Xeon).", "a stretch of the search for the lowest path, which is many r²SCAN relaxations and elastic bands, in our DFT code (129 atoms): 74 s on one H100.", "r²SCAN single points at the full cutoff, on the fine mesh with a search for lower electronic states, and on the coarse mesh, in our DFT code, 2 runs (129 atoms): 48 to 51 s each on one H100.", "single points in PBEsol, RPBE, optB86b-vdW, in our DFT code (129 atoms): 23 s on one H100."]}